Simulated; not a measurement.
{"property": "local vibrational modes of a defect", "host": "fluorite CaF₂", "formula": "CaF2", "defect": "an interstitial H paired with an interstitial H", "symbol": "H_i–H_i", "charge": "0", "space_group_of_the_host": "Fm-3m", "series": ["Local modes of an interstitial H paired with another defect, in fluorite CaF₂", "Local modes of H_i–H_i in fluorite CaF₂, by charge", "Local modes of H_i–H_i(0) across hosts"], "method": "Every value is calculated by DFT, and not measured, in the plane-wave PAW program VASP 6.6.1, and is in the meta-GGA r²SCAN unless it's under another method's name. The cell has 72 sites, on the lattice of r²SCAN in our DFT code, with one mean-value k-point, a cutoff of 500 eV and the PAW files Ca_sv_GW, F_GW_new and H_GW. Each run began with a rough one in PBEsol. The form and spin that it starts from were the lowest at this charge in HSE06, in a search of many sites, shapes and spins in our DFT code, on an earlier build, in which this charge is stable for some Fermi levels. That leaves out states whose carrier spreads into the host's bands. Such a search misses a lower form in about 4% of cases. r²SCAN relaxed that start, and moved each light atom (H#2 and H#1) by ±0.02 Å along three axes. The other force constants began as the perfect supercell's in r²SCAN, with guessed springs for new bonds. Those that a local mode needs were then calculated, by further moves along it, until at least 95% of it lay along calculated moves. That analysis is by our own code. To compare methods, the screened hybrid HSE06 and the GGAs PBEsol and RPBE were each set to relax the defect in that cell, and to move it there along the highest of those modes, up to three (only the highest of a degenerate set), allowing for a small change in their shape. All keep that one lattice. Each method's own would change its values. A stretch's anharmonic levels solve Schrödinger's equation on r²SCAN's curve along that mode alone. That leaves out its coupling to bends, rotation and the neighbours' own motion, which matters most for H between two atoms or in a strong hydrogen bond. There is no dispersion term, spin–orbit coupling, temperature or zero-point expansion of the lattice.", "lab_check": "For modes of H, r²SCAN passed a check against 43 measured lines, mostly stretches, in Si, Ge, III–V and II–VI compounds and oxides. Taking the anharmonic fundamental where one is given, it was 3.3% off on average and 12% at worst, and its changes between defects in one host were 15% off, with the right sign in all 61 that were over 3%. Ten of those stretches have only a harmonic value, which was 5% too high on average. With the same anharmonic shifts, HSE06 was about 4% off (mostly too high), PBEsol 6% (mostly too low) and RPBE 3%. Over both H and heavier atoms, 45 isotope shifts were 4.6% off. Most of the measured lines were read in abstracts, reviews and tables, and no mode in a gap of the host's bands was among them.", "known_error": "In 95 defects in oxides, nitrides and other crystals with wide gaps, a cell of about twice this size changed local modes by 0.5% on average and 2.6% at most, but for one that relaxed otherwise. A 2×2×2 k-mesh changed those of about 120 defects by 0.2% on average and 3% at most. Harder PAW files at 950 eV changed 115 defects' modes by 0.5% on average and 7% at most. Moving every atom changed three defects' by at most 0.2%. A mode near a band's edge can count as local in one cell and not in another, and one can be missed if it's weakly localised, above all in a gap, or if it lies mostly on a displaced neighbour. Under 1,000 cm⁻¹ HSE06's values, which come from its forces, are now and then rough. ", "definitions": "A local mode here lies outside the perfect crystal's phonon bands (over 1% above their top, or in a gap and 2.5% clear of them), and has at least 30% of its kinetic energy on the light atoms and their neighbours. The defect's other atoms may have modes of their own, which are given apart, and only where they were calculated and lie over 2% above the bands. The point group is that of the atoms within about 3 Å of the defect, to 0.05 Å. Modes that it makes degenerate are given as one, at their mean, since the cell's shape and its k-points can split them, and can lower the point group too. Wavenumbers are harmonic unless they're called anharmonic, and are for each element's commonest isotope. Whether a mode shows in infrared absorption or Raman scattering isn't calculated. A light atom's force constants and own wavenumbers are with every other atom held, along its three principal axes, and aren't lines of a spectrum. Its quartiles are those of the wavenumbers among which its kinetic energy along that axis is shared once all atoms move. Inside the host's bands these are rough, since they rest mostly on the perfect crystal's force constants, and are no sharp lines. A small v is a vacancy.", "structure_in_r²SCAN": {"shape": "One H lies between the sites, with 1 H at 0.73 Å and 4 F at 2.02 to 2.32 Å. One H lies between the sites, with 1 H at 0.73 Å and 4 F at 2.02 to 2.32 Å. Those two atoms are 0.73 Å apart.", "point_group": "D3d", "atoms_Å": {"H#1": "0.000 0.000 0.000", "H#2": "0.401 0.430 0.431", "Ca#3": "0.193 0.204 2.955", "Ca#4": "0.208 0.226 -2.523", "Ca#5": "0.191 2.955 0.206", "Ca#6": "0.210 -2.525 0.226", "Ca#7": "2.939 0.205 0.207", "Ca#8": "-2.538 0.224 0.225"}, "largest_force_left_eV/Å": 0.005}, "electrons_in_r²SCAN": {"net_spin_μB": 0, "least_gap_within_one_spin_at_the_k_point_eV": 8.54, "energies_of_other_net_spins_above_it_unrelaxed_eV": {"2 μB": 8.52}}, "top_of_the_host's_phonon_bands_in_r²SCAN": "440 cm⁻¹, from the force constants of a perfect cell of 120 sites. Those lack the long-range field of the longest longitudinal optical waves, which may lie higher, or in a gap. Without that field a gap among the optical bands can also close, and a mode in it then isn't listed.", "local_modes": [{"r²SCAN_wavenumber_cm⁻¹": 4548, "degeneracy": 1, "lies": "935% above the host's phonon bands", "motion": "It mainly stretches H#1–H#2.", "shares_of_its_kinetic_energy": {"H#1": 0.5, "H#2": 0.5}, "moves_for_a_longest_of_1": {"H#1": "-0.55 -0.59 -0.59", "H#2": "0.55 0.59 0.59"}, "changes_of_bonds_with_those_moves": {"H#1–H#2": 2.0, "H#2–Ca#3": -0.49, "H#2–Ca#5": -0.49, "H#2–Ca#7": -0.44, "H#1–Ca#4": -0.49, "H#1–Ca#6": -0.49, "H#1–Ca#8": -0.44}, "direction_of_H#2's_move": "2° from a ⟨111⟩ direction", "isotopes_in_r²SCAN": [{"change": "D in place of H at H#2 and H#1", "wavenumber_cm⁻¹": 3217, "shift_cm⁻¹": -1330.8, "ratio_of_H's_to_D's": 1.414}], "anharmonic_in_r²SCAN": {"fundamental_cm⁻¹": 4338, "change_from_the_harmonic_%": -4.6, "first_overtone_cm⁻¹": 8462, "fundamental_with_D_cm⁻¹": 3113, "ratio_of_H's_to_D's": 1.394, "change_in_H#2–H#1_in_Å_and_energy_in_eV": ["-0.309 4.309", "-0.154 0.663", "0.000 0.000", "0.154 0.337", "0.309 1.033", "0.463 1.820", "0.618 2.588"]}, "by_method_cm⁻¹": {"r²SCAN": 4548, "HSE06": 4578, "PBEsol": 4279, "RPBE": 4533}, "methods'_range_as_%_of_their_mean": 6.6}, {"r²SCAN_wavenumber_cm⁻¹": 721, "degeneracy": 2, "split_in_this_cell_into_cm⁻¹": [727, 715], "lies": "64% above the host's phonon bands", "motion": "The H₂ molecule mainly rattles as a whole.", "shares_of_its_kinetic_energy": {"H#2": 0.48, "H#1": 0.48}, "isotopes_in_r²SCAN": [{"change": "D in place of H at H#2 and H#1", "wavenumber_cm⁻¹": 524, "shift_cm⁻¹": -197.1, "ratio_of_H's_to_D's": 1.376}], "by_method_cm⁻¹": {"r²SCAN": 727, "HSE06": 723, "PBEsol": 701, "RPBE": 732}, "methods'_range_as_%_of_their_mean": 4.3}, {"r²SCAN_wavenumber_cm⁻¹": 618, "degeneracy": 1, "lies": "41% above the host's phonon bands", "motion": "The H₂ molecule mainly rattles as a whole.", "shares_of_its_kinetic_energy": {"H#1": 0.46, "H#2": 0.46}, "moves_for_a_longest_of_1": {"H#1": "0.62 0.56 0.56", "H#2": "0.61 0.56 0.56"}, "changes_of_bonds_with_those_moves": {"H#2–Ca#3": -0.47, "H#2–Ca#5": -0.46, "H#2–Ca#7": -0.52, "H#1–Ca#4": 0.46, "H#1–Ca#6": 0.46, "H#1–Ca#8": 0.52}, "direction_of_H#1's_move": "3° from a ⟨111⟩ direction", "isotopes_in_r²SCAN": [{"change": "D in place of H at H#2 and H#1", "wavenumber_cm⁻¹": 465, "shift_cm⁻¹": -153.1, "ratio_of_H's_to_D's": 1.329}], "by_method_cm⁻¹": {"r²SCAN": 618, "HSE06": 601, "PBEsol": 574, "RPBE": 606}, "methods'_range_as_%_of_their_mean": 7.3}], "light_atoms_in_r²SCAN": [{"atom": "H#2", "neighbours_Å": {"H#1": 0.729, "Ca#3": 2.542, "Ca#5": 2.544, "Ca#7": 2.557}, "principal_axes": [{"axis": "-0.55 -0.59 -0.59", "force_constant_eV/Å²": 39.0, "own_wavenumber_cm⁻¹": 3243}, {"axis": "-0.11 -0.65 0.75", "force_constant_eV/Å²": 1.27, "own_wavenumber_cm⁻¹": 584}, {"axis": "-0.83 0.48 0.30", "force_constant_eV/Å²": 1.2, "own_wavenumber_cm⁻¹": 569}], "harmonic_zero_point_energy_saved_by_D_meV": 64}, {"atom": "H#1", "neighbours_Å": {"H#2": 0.729, "Ca#4": 2.542, "Ca#6": 2.544, "Ca#8": 2.557}, "principal_axes": [{"axis": "-0.55 -0.59 -0.59", "force_constant_eV/Å²": 39.0, "own_wavenumber_cm⁻¹": 3244}, {"axis": "-0.13 -0.64 0.76", "force_constant_eV/Å²": 1.27, "own_wavenumber_cm⁻¹": 585}, {"axis": "-0.82 0.50 0.27", "force_constant_eV/Å²": 1.18, "own_wavenumber_cm⁻¹": 565}], "harmonic_zero_point_energy_saved_by_D_meV": 64}], "bonds_by_method_Å": {"H#1–H#2": {"r²SCAN": 0.729, "HSE06": 0.73, "PBEsol": 0.753, "RPBE": 0.729}}, "host_crystal": {"primitive_cell_Å": ["2.7193 -2.7193 0.0000", "-2.7193 0.0000 -2.7193", "2.7193 2.7193 0.0000"], "supercell_matrices": {"72 sites": [[-2, -3, 0], [-2, -3, -3], [2, -1, 1]]}}, "run_times": ["r²SCAN relaxation, force constants and local modes, in VASP, in the small cell (74 atoms): 3,549 s on 16 vCPUs (AMD EPYC).", "HSE06 relaxation and displacements, in VASP, in the small cell (74 atoms): 2,071 s on 32 vCPUs (Intel Xeon).", "PBEsol relaxation and displacements, in VASP, in the small cell (74 atoms): 412 s on 16 vCPUs (Intel Xeon).", "RPBE relaxation and displacements, in VASP, in the small cell (74 atoms): 340 s on 16 vCPUs (AMD EPYC).", "r²SCAN single point at another spin, in VASP, in the small cell (74 atoms): 207 s on 16 vCPUs (Intel Xeon)."]}